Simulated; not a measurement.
{"formula": "RhTe", "space_group": "P2_1/c", "property": "orbital make-up of the electronic states", "method": {"name": "r²SCAN, with Löwdin's projections of the states", "program": "our DFT code", "known_error": "In our tests on 61 crystals, our DFT code and VASP agreed within 0.05 eV on a centre and 1 point on a share nine times in ten, but another choice of orbitals often changes a share by 10 to 60% of itself, and typically moves a centre by 0.1 eV, or by 0.3 for an early metal's d and 0.7 for a metal's p."}, "notes": ["Our DFT code projects the states on free atoms' orbitals, made orthogonal by Löwdin's method, and our own script averages over energy, so counts and shares are approximate.", "A shell's centre is the mean energy of the middle 80% of its filled states, over all its element's atoms, and its marks are the means around their 10% and 90% points. Its count includes its share of the bonds, so a formally empty shell has one too.", "Energies are from the Fermi level, and states are counted down to −12 eV, or −17 for Te 5s and Te 5p. A shell may have gaps between its marks, so its centre is a mean and needn't be a level. Weight in a distant band can pull a mark far out, and the centre too.", "Densities of states are of both spins, and are converged to about 5%, except beside narrow peaks and in dips. Those at the Fermi level are averaged over about 0.1 eV, so beside a steep edge they take in its tail.", "The rest of the states lies in shells that aren't named, such as most elements' outer s, or in no orbital, as between the atoms. Most metals' empty p shells aren't projected on, so their neighbours' counts and shares take in part of that weight.", "These states are calculated without spin–orbit coupling, which would split Te 5p."], "values": {"filled_shells": {"Rh 4d": {"electrons_per_atom": 8.3, "centre_eV": -2.77, "lower_mark_eV": -5.2, "upper_mark_eV": -1.1}, "Te 5s": {"electrons_per_atom": 1.8, "centre_eV": -12.5, "lower_mark_eV": -13.5, "upper_mark_eV": -7.6}, "Te 5p": {"electrons_per_atom": 4.0, "centre_eV": -4.54, "lower_mark_eV": -6.6, "upper_mark_eV": -1.3}}, "states_at_the_fermi_level_per_eV_per_atom": 0.47, "mean_states_per_eV_per_atom_in_ranges_from_the_fermi_level": {"−1.5 to 0 eV": 0.65, "−0.3 to 0 eV": 0.39, "0 to 0.3 eV": 0.53, "0 to 1.5 eV": 0.55}, "shares_at_the_fermi_level_percent": {"Rh 4d": 63, "Te 5p": 28, "Te 5s": 4, "the rest": 5}, "states_at_the_fermi_level_per_eV_per_atom_of_its_element": {"Rh 4d": 0.59, "Te 5s": 0.042, "Te 5p": 0.26}}, "structure": {"cell": {"a": 4.441, "b": 6.552, "c": 5.81, "beta": 104.79}, "sites": [["Rh", "4e", 0.1531, 0.2061, 0.0512], ["Te", "4e", 0.2699, 0.5695, 0.2441]], "relaxed_in": "r²SCAN", "starting_structure": "a guess, made by putting other elements into another crystal's structure, and relaxing or resizing it with learned potentials"}, "ground_state": {"method": "r²SCAN", "program": "our DFT code", "energy_above_hull_meV_per_atom": 0, "magnetic_order": "none"}, "notes_on_the_results": {"notes": ["Within 1.5 eV of the Fermi level the density of states, per eV and atom and averaged over about 0.1 eV, is highest (1.31) at the lower end of that range. Within 1.5 eV of the Fermi level it is lowest (0.36) at −0.25 eV."]}, "run_times": {"this_property": ["Our DFT code, r²SCAN single point with density of states (8 atoms, 336 k-points, 1,800-point k-mesh for the density of states): 34 s on 16 vCPUs (AMD EPYC)."]}}